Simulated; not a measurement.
{"title": "Ordered monolayers of R–PO(OH)₂ (R = butyl) on bare Co(0001)", "method": "Plane-wave PAW DFT in VASP 6.6.1, at 0 K with no vibrations. rev-vdW-DF2 relaxed the structures, and r²SCAN+rVV10, optB88-vdW and BEEF-vdW are single points on those. The three vdW-DFs use VASP's recommended PAW datasets at 500 eV, and r²SCAN+rVV10 harder ones at 600 eV. The single points have real-space projectors, a dipole correction and on a metal a finer mesh of k-points than the relaxations. Smearing is Gaussian, of 0.15 eV on a metal and otherwise 0.03, and energies are extrapolated to none. At each density, rigid molecules with extended chains were packed from random starts, the learned potential PET-MAD-S with D3 relaxed and varied the best of those, and DFT relaxed the lowest few. The free molecule is the lowest of up to four conformers, with its chain extended. The face is a ferromagnet, with collinear spins.", "known_errors": "This kind of calculation missed our marks against measured monolayers, each of which was compared at its measured density, or else at the one with the lowest energy per molecule. For 33 layers the change of work function was off by 0.5 to 0.6 eV (69 to 87%, by the functional), mostly too negative, which is about as poor as guessing one value. Only 8 of those were measured from a clean face, and there rev-vdW-DF2 was off by 0.4 eV (56%). The tilts of 22 were off by 23° (109%), mostly too large. The thicknesses of 13 were off by 18%, and the densities of 18 by 19%, both mostly too small. The energies are unchecked. A second, harder search of 55 random layers found a packing over 0.1 eV lower for 3 of them, by up to 0.3 eV (16%). It moved their changes of work function, which depend strongly on the packing, by about 0.14 eV (12%) on average, and by up to 1.6 eV. Finer k-points moved 16 layers' energies by at most 0.02 eV (0.3% on average). The layer is a perfect crystal with at most three molecules in its cell, on a flat face. So small a cell can space the heads unevenly, which overstates a layer's crowding. A real layer has disordered chains, domains and pinholes, and may rebuild the face, as thiolates do on Cu, Ag and Au by binding adatoms. The search started from the stated form of the head, with acidic protons free to move, so another form may be lower. No barrier to forming the layer, or to its falling apart, was calculated. The energies leave out the entropy that a gas loses on binding, and any solvent, so they don't by themselves say which density forms. ", "face": {"name": "bare Co(0001)", "made": "The slab was cut from the bulk crystal, with 4 atomic layers. The lowest 2 are held at the bulk's places. It keeps the lattice constants of r²SCAN+rVV10, and was relaxed again in each layer's own cell."}, "molecule": {"formula": "C₄H₁₁O₃P", "smiles": "OP(=O)(O)CCCC", "R": "butyl"}, "equation": "R–PO(OH)₂ → RPO₃* + H₂", "notation": "* marks what is on the face, and a negative energy is downhill from the clean face and the gas. A tilt is from the face's normal, and the thickness runs from the clean face's highest atom to each molecule's highest, both other than H, and is averaged over the cell's molecules. The change of work function is that of the vacuum level over the face, against that under the slab. The change of moment is the whole cell's spin less the clean slab's, and is uncertain by about 0.2 μB, a third of a thiolate's.", "layers": [{"molecules_per_nm²": 4.76, "area_per_molecule_Å²": 21.0, "molecules_in_the_cell": 1, "k_points": "10×10, and 7×7 in r²SCAN+rVV10", "energy_of_the_equation_per_molecule_eV": {"rev-vdW-DF2": -1.69, "r²SCAN+rVV10": -2.19, "optB88-vdW": -1.99, "BEEF-vdW": -1.14}, "energy_per_area_in_rev-vdW-DF2_eV_per_nm²": -8.1, "change_of_work_function_eV": {"rev-vdW-DF2": -1.85, "r²SCAN+rVV10": -1.89, "optB88-vdW": -1.77, "BEEF-vdW": -1.59}, "change_of_moment_per_molecule_μB": {"rev-vdW-DF2": 0.6, "r²SCAN+rVV10": 0.8, "optB88-vdW": 0.6, "BEEF-vdW": 0.6}, "work_function_of_the_clean_slab_eV": {"rev-vdW-DF2": 5.22, "r²SCAN+rVV10": 5.12, "optB88-vdW": 5.24, "BEEF-vdW": 5.14}, "tilt_of_each_tail_degrees": [41], "thickness_Å": 6.9, "gauche_bonds_within_the_cell's_tails": 0, "each_molecule's_bonds_to_the_face_Å": ["O–Co 2.02, O–Co 2.03, O–Co 2.05, O–Co 2.15, O–Co 2.16, O–Co 2.19"], "packings_relaxed_with_the_potential": 80, "DFT's_other_packings_above_it_eV_per_molecule": [0.01, 0.01]}, {"molecules_per_nm²": 3.81, "area_per_molecule_Å²": 26.3, "molecules_in_the_cell": 1, "k_points": "7×10, and 5×7 in r²SCAN+rVV10", "energy_of_the_equation_per_molecule_eV": {"rev-vdW-DF2": -1.19, "r²SCAN+rVV10": -1.28, "optB88-vdW": -1.42, "BEEF-vdW": -0.64}, "energy_per_area_in_rev-vdW-DF2_eV_per_nm²": -4.5, "change_of_work_function_eV": {"rev-vdW-DF2": -0.87, "r²SCAN+rVV10": -0.82, "optB88-vdW": -0.78, "BEEF-vdW": -0.61}, "change_of_moment_per_molecule_μB": {"rev-vdW-DF2": 0.2, "r²SCAN+rVV10": 0.6, "optB88-vdW": 0.2, "BEEF-vdW": 0.3}, "work_function_of_the_clean_slab_eV": {"rev-vdW-DF2": 5.22, "r²SCAN+rVV10": 5.11, "optB88-vdW": 5.23, "BEEF-vdW": 5.14}, "tilt_of_each_tail_degrees": [50], "thickness_Å": 6.5, "gauche_bonds_within_the_cell's_tails": 0, "each_molecule's_bonds_to_the_face_Å": ["O–Co 1.90, O–Co 1.90, O–Co 1.93"], "packings_relaxed_with_the_potential": 75, "DFT's_other_packings_above_it_eV_per_molecule": [0.03, 0.06]}, {"molecules_per_nm²": 3.17, "area_per_molecule_Å²": 31.5, "molecules_in_the_cell": 1, "k_points": "7×9, and 5×6 in r²SCAN+rVV10", "energy_of_the_equation_per_molecule_eV": {"rev-vdW-DF2": -1.6, "r²SCAN+rVV10": -1.87, "optB88-vdW": -1.83, "BEEF-vdW": -1.03}, "energy_per_area_in_rev-vdW-DF2_eV_per_nm²": -5.1, "change_of_work_function_eV": {"rev-vdW-DF2": -1.33, "r²SCAN+rVV10": -1.39, "optB88-vdW": -1.26, "BEEF-vdW": -1.14}, "change_of_moment_per_molecule_μB": {"rev-vdW-DF2": 0.3, "r²SCAN+rVV10": 0.9, "optB88-vdW": 0.2, "BEEF-vdW": 0.4}, "work_function_of_the_clean_slab_eV": {"rev-vdW-DF2": 5.23, "r²SCAN+rVV10": 5.14, "optB88-vdW": 5.23, "BEEF-vdW": 5.14}, "tilt_of_each_tail_degrees": [81], "thickness_Å": 4.9, "gauche_bonds_within_the_cell's_tails": 0, "each_molecule's_bonds_to_the_face_Å": ["O–Co 2.04, O–Co 2.05, O–Co 2.12, O–Co 2.13, O–Co 2.23, O–Co 2.26"], "packings_relaxed_with_the_potential": 80, "DFT's_other_packings_above_it_eV_per_molecule": [0.03, 0.03]}], "between_the_densities": {"molecules_per_nm²_with_the_lowest_energy_per_molecule": {"rev-vdW-DF2": 4.76, "r²SCAN+rVV10": 4.76, "optB88-vdW": 4.76, "BEEF-vdW": 4.76}, "one_density_is_within_0.05_eV_of_the_lowest_in_every_method": true, "energy_of_each_added_molecule_eV": {"from 3.17 to 3.81 per nm²": {"rev-vdW-DF2": 0.8, "r²SCAN+rVV10": 1.7, "optB88-vdW": 0.6, "BEEF-vdW": 1.3}, "from 3.81 to 4.76 per nm²": {"rev-vdW-DF2": -3.7, "r²SCAN+rVV10": -5.9, "optB88-vdW": -4.2, "BEEF-vdW": -3.2}}, "note": "An added molecule's energy is a small difference between two layers, which magnifies their errors several times."}, "structure_of_one_layer": {"molecules_per_nm²": 4.76, "cell_Å": [[2.463, 4.267, 0.0], [-4.927, 0.0, 0.0], [0.0, 0.0, 36.0]], "atoms_Å": ["Co -2.46 1.42 1.00 held", "Co -1.23 0.71 3.00 held", "Co -2.46 1.42 4.96", "Co -1.20 0.81 6.91", "Co 0.00 1.42 1.00 held", "Co -3.69 0.71 3.00 held", "Co 0.03 1.44 5.04", "Co -3.62 0.64 6.90", "Co -1.23 3.56 1.00 held", "Co 0.00 2.84 3.00 held", "Co -1.23 3.52 5.03", "Co 0.00 2.84 7.51", "Co 1.23 3.56 1.00 held", "Co -2.46 2.84 3.00 held", "Co 1.20 3.57 5.04", "Co -2.56 2.81 6.89", "O -0.74 1.27 8.86", "P 0.00 -0.02 9.31", "O 1.48 -0.02 8.82", "O -0.75 -1.29 8.80", "C 0.02 -0.14 11.11", "C -1.37 -0.34 11.73", "C -1.26 -0.79 13.19", "C -2.61 -1.04 13.85", "H 0.53 0.75 11.51", "H 0.66 -1.01 11.32", "H -1.92 -1.10 11.14", "H -1.95 0.59 11.65", "H -0.66 -1.72 13.23", "H -0.70 -0.04 13.77", "H -3.22 -0.12 13.88", "H -2.49 -1.39 14.89", "H -3.19 -1.80 13.31"]}, "run_times": ["rev-vdW-DF2 relaxation of a molecule in VASP, with the learned potential PET-MAD-S choosing the steps, 4 runs (19 atoms): 325 to 1,616 s each on 32 vCPUs (AMD EPYC).", "single points of a molecule in VASP, in rev-vdW-DF2, optB88-vdW, BEEF-vdW (19 atoms): 177 s on 32 vCPUs (Intel Xeon).", "single points of a molecule in VASP, in r²SCAN+rVV10 (19 atoms): 283 s on 32 vCPUs (AMD EPYC).", "rev-vdW-DF2 relaxation of a molecule in VASP, with the learned potential PET-MAD-S choosing the steps (2 atoms): 160 s on 8 vCPUs (AMD EPYC).", "single points of a molecule in VASP, in rev-vdW-DF2, optB88-vdW, BEEF-vdW (2 atoms): 206 s on 8 vCPUs (AMD EPYC).", "single points of a molecule in VASP, in r²SCAN+rVV10 (2 atoms): 183 s on 8 vCPUs (AMD EPYC).", "search over packings with the learned potential PET-MAD-S and D3, 3 runs (33 to 41 atoms): 148 to 379 s each on 16 vCPUs (AMD EPYC).", "rev-vdW-DF2 relaxation in VASP, with the learned potential PET-MAD-S choosing the steps, 15 runs (16 to 41 atoms): 1,306 to 7,982 s each on 16 vCPUs (AMD EPYC, Intel Xeon).", "single points in VASP, in rev-vdW-DF2, optB88-vdW, BEEF-vdW, with spin, 6 runs (16 to 41 atoms): 2,279 to 4,014 s each on 32 vCPUs (AMD EPYC, Intel Xeon).", "single points in VASP, in r²SCAN+rVV10, with spin, 6 runs (16 to 41 atoms): 3,394 to 7,878 s each on 32 vCPUs (AMD EPYC, Intel Xeon)."]}